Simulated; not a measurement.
{"series": "Single impacts of an atom at 25 eV on bare Si₀.₅Ge₀.₅(100), with buckled dimers (p(2×2)), along the normal, aimed at a point 0.1 Å from the highest Si atom", "what_changes": "the projectile", "about": "These values are gathered from the members' own records, and the series may have further members that aren't given here. A pair of members is compared in the methods that have both. The methods disagree on it if two put it in opposite orders, each by more than any stated margin, and it's otherwise too close to tell if one is within that margin. Signs are counted likewise. A percentage is null where the mean size is within the margin. Agreement between methods doesn't show that they're right.", "quantities": [{"quantity": "the share of its energy that the projectile takes away, in %", "methods_and_checks": ["Each value is from one trajectory of a neutral atom into a slab at rest, by Born–Oppenheimer dynamics in VASP in the functional that is named. It hasn't been checked against measurements. The periodic cells are small, which can change what leaves and the damage. Such cells were tested against much larger ones with Ar, on a learned potential. Where either cell lost an atom off its top, both lost as many in about 70%. The counts of broken bonds differed by 28% of their mean. Bonds are judged by distance."], "members": [{"member": "H", "note": "In r²SCAN: The H is reflected, and keeps 22.07 eV (88.3% of its energy). Nothing else leaves within 97 fs. No bond is left broken or new. Its own record lists a doubt.", "r²SCAN": 88.3}, {"member": "Ar", "note": "In r²SCAN: The Ar is reflected, and keeps 2.35 eV (9.4% of its energy). Nothing else leaves within 452 fs. Once relaxed, atoms of the slab that have moved by over 1 Å: 1 Ge and 2 Si (the deepest began 5.9 Å beneath the host's top). The furthest move is 4.76 Å. Bonds between its remaining atoms that are broken: 7 Ge–Si, 2 Si–Si and 1 Ge–Ge. New ones: 6 Si–Si, 5 Ge–Si and 2 Ge–Ge (2.34 to 2.84 Å). Its own record lists a doubt.", "r²SCAN": 9.4}]}, {"quantity": "the projectile's greatest depth beneath the host's highest atom, in Å", "methods_and_checks": ["Each value is from one trajectory of a neutral atom into a slab at rest, by Born–Oppenheimer dynamics in VASP in the functional that is named. It hasn't been checked against measurements."], "members": [{"member": "H", "note": "Its own record lists a doubt.", "r²SCAN": 0.28}, {"member": "Ar", "note": "Its own record lists a doubt.", "r²SCAN": -0.08}]}, {"quantity": "the greatest kinetic energy of any of the slab's atoms, in eV", "methods_and_checks": ["Each value is from one trajectory of a neutral atom into a slab at rest, by Born–Oppenheimer dynamics in VASP in the functional that is named. It hasn't been checked against measurements."], "members": [{"member": "H", "note": "Its own record lists a doubt.", "r²SCAN": 3.03}, {"member": "Ar", "note": "Its own record lists a doubt.", "r²SCAN": 17.65}]}, {"quantity": "the potential energy at the step with the greatest force on the projectile, in eV", "methods_and_checks": ["Single points in VASP on structures from one r²SCAN trajectory for each member, counted from the slab at rest and the projectile far away. All the methods share those structures, and what an impact leaves is partly chance, so their agreement doesn't make a jump between members a trend. No such energy has been checked against a measurement."], "members": [{"member": "H", "note": "Its own record lists a doubt.", "r²SCAN": 23.67, "r²SCAN+rVV10": 23.66, "PBEsol": 23.65, "RPBE": 23.92}, {"member": "Ar", "note": "Its own record lists a doubt.", "r²SCAN": 12.47, "r²SCAN+rVV10": 12.32, "PBEsol": 11.96, "RPBE": 13.05, "HSE06": 12.56}], "agreement": {"margin": 0.2, "all methods": {"on_each_member's_sign": {"agree": 2, "disagree": 0}, "on_each_pair's_order": {"agree": 1, "disagree": 0}}, "r²SCAN+rVV10 against r²SCAN": {"on_each_member's_sign": {"agree": 2, "disagree": 0}, "on_each_pair's_order": {"agree": 1, "disagree": 0}, "mean_difference": -0.08, "mean_absolute_difference_as_percent_of_the_mean_size": 0.4, "mean_absolute_difference_in_changes_between_members_as_percent_of_their_mean_size": 1.2}, "PBEsol against r²SCAN": {"on_each_member's_sign": {"agree": 2, "disagree": 0}, "on_each_pair's_order": {"agree": 1, "disagree": 0}, "mean_difference": -0.265, "mean_absolute_difference_as_percent_of_the_mean_size": 1.5, "mean_absolute_difference_in_changes_between_members_as_percent_of_their_mean_size": 4.4}, "RPBE against r²SCAN": {"on_each_member's_sign": {"agree": 2, "disagree": 0}, "on_each_pair's_order": {"agree": 1, "disagree": 0}, "mean_difference": 0.415, "mean_absolute_difference_as_percent_of_the_mean_size": 2.3, "mean_absolute_difference_in_changes_between_members_as_percent_of_their_mean_size": 2.9}}}]}